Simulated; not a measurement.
{"material": "P6₃/mmc Ti₂AlN(10-10) on F-43m LuNiSb(110)", "family": "metals on semiconductors and insulators", "design": {"substrate": "LuNiSb", "film": "Ti2AlN", "fit": 1}, "method": "One abrupt interface between two stoichiometric slabs in vacuum, at 0 K, with the film strained to the substrate. Indices are on the axes of each space group's standard setting. Each crystal was relaxed beforehand in r²SCAN+rVV10 in VASP. The learned potential PET-MAD ranked its faces and endings, and with D3 chose the arrangement, and but for magnetic metals and some other magnets set the film's thinning and inner displacements and each slab's far face, which DFT holds as they are. r²SCAN+rVV10 in our DFT code (PAW, 480 eV, dipole correction) relaxed up to 6 Å on each side of the interface, and the same atoms of each slab alone, for up to three pairs of endings. The values are those of the pair with the highest work of separation less the cost of its two cuts, which is the potential's less what the bare slabs gain in DFT. Band edges are those of the unstrained bulk crystals in HSE06, plus any spin–orbit shift from r²SCAN in VASP, lined up by the atoms' potentials in each slab's middle, and followed to the interface along any field there.", "check_against_measurements": {"summary": "The barriers were compared with published measurements on 249 pairs, whatever face was measured and with a pair's two barriers related by its measured gap, and were 0.45 eV off for electrons and 0.53 for holes (root mean square), with the largest misses on wide gaps. Their differences between two substrates under one metal beat predicting none, though for electrons only narrowly without the gaps of over 5 eV, but those between two metals on one substrate didn't: they were 0.44 eV off against 0.38, though 70% of those measured at 0.2 eV or more had the right sign. The works were compared with those of 62 pairs, mostly from liquid drops on ceramics or glass and then raised by 28% (the median by which the solid metals' calculated surface energies exceed their liquids' measured surface tensions), and were 0.76 J/m² too high on average, most of all on nitrides, SiC and diamond, and their differences were worse than predicting none (1.04 against 0.54 J/m²). The dipole is unchecked. Where two metals' barriers were calculated to differ by 0.65 eV or more, the measured difference was typically a third of that, so a ranking of metals is the calculation's, and may not hold in real contacts. The 25 electron barriers that were calculated at 0.6 eV or less, with 1.5 eV or more for holes, were 0.5 eV too low on average. About a fifth of the library was added after this comparison: most of its magnets, ordered alloys and semimetals, every crystal of over 24 atoms, and those with Pr, Nd or a noble gas. Eleven electron barriers with those metals, seven of them Cr's, were then 0.77 eV off, or 0.43 without Cr on BN, which was 2.2 eV too low. Three more were stopped unfinished.", "properties": {"electron barrier": {"bar": "missed, with an error in a change of substrate of 0.63 eV, against a bar of 0.40 and 1.31 for predicting no change", "least_change_taken_as_resolved": "0.65 eV"}, "hole barrier": {"bar": "missed, with an error in a change of substrate of 0.80 eV, against a bar of 0.40 and 1.71 for predicting no change", "least_change_taken_as_resolved": "0.8 eV"}}, "failed": {"a barrier's change between two metals on one substrate": "an error of 0.44 eV, against a bar of 0.40 and 0.38 for predicting no change", "work of separation": "an error in a change of 1.04 J/m², against a bar of 0.45 and 0.54 for predicting no change"}}, "known_limit": "Against measurements of liquid metals on crystals with a gap, this method's works of separation did worse than predicting no change. They are those of ideal, clean faces, and can be many times the measured ones, above all on diamond, SiC and nitrides. Where our DFT code holds a lanthanide's 4f shell in the core, it uses pslibrary's PAW files with an added f projector. That projector was set by agreement with VASP, so a repeat in VASP isn't wholly independent.", "warnings": ["The 4f electrons of Lu are held in the core, as for a trivalent atom, by pslibrary's PAW files with an added f projector that was set by agreement with VASP.", "Nothing tests how far the two crystals would react in time, or whether this interface could be grown. Other faces, endings or oxygen contents can give very different values."], "caution": "Some of these results are doubtful; see the notes after them.", "substrate": {"formula": "LuNiSb", "space_group": "F-43m", "lattice_lengths_A": [6.199, 6.199, 6.199], "face": "(110)", "cells_in_the_ending": 1, "outer_planes_before_relaxing": "LuNiSb, LuNiSb at 2.2 Å", "on_the_relaxed_bare_face": "each element's outermost atom lies at a depth of 0.0 Å for Sb, 0.1 Å for Lu and 0.3 Å for Ni", "hse06_gap_eV": 0.34, "r2scan_rvv10_gap_without_spin_orbit_coupling_eV": 0.32, "spin_orbit_coupling_included": true, "bare_ionisation_energy_eV": 3.83, "bare_electron_affinity_eV": 3.48}, "film": {"formula": "Ti2AlN", "space_group": "P6_3/mmc", "lattice_lengths_A": [2.975, 2.975, 13.605], "face": "(10-10)", "cells_in_the_ending": 1, "outer_planes_before_relaxing": "Al, Ti₂ at 0.9 Å, N₂ at 1.7 Å, Ti₂Al at 2.6 Å", "on_the_relaxed_bare_face": "each element's outermost atom lies at a depth of 0.0 Å for Al, 0.8 Å for Ti and 1.4 Å for N", "note": "The lattice lengths are the unstrained crystal's, and the bare levels the strained film's.", "bare_work_function_eV": 4.03}, "fit": "2 cells of Ti₂AlN(10-10) on 3 of LuNiSb(110), with [1-210] along [001], in 81.5 Å² and 179 atoms; the film is strained by +4.2% and −3.4% in the plane and +0.5% along its normal", "values": {"electron_barrier_eV": 0.31, "hole_barrier_eV": 0.03, "work_of_separation_J_per_m2": 1.63, "shortest_distance_across_A": 2.51, "interface_dipole_eV": 0.23}, "standard_errors": {"electron_barrier_eV": 0.2, "hole_barrier_eV": 0.2, "interface_dipole_eV": 0.2}, "definitions": {"electron_barrier_eV": "The substrate's conduction edge less the Fermi level.", "hole_barrier_eV": "The Fermi level less the substrate's valence edge.", "work_of_separation_J_per_m2": "The energy to part the interface into two relaxed slabs, with the film still strained.", "shortest_distance_across_A": "The shortest distance between an atom of the substrate and one of the film.", "interface_dipole_eV": "How far joining raises the film's levels against the substrate's, from where a common vacuum level puts them.", "standard_errors": "Rough allowances for tied endings, a field in a slab, charge in r²SCAN's bands or a semimetal's gap on the k-mesh. They aren't statistical, and leave out the method's own error."}, "search": ["the learned potential PET-MAD, with D3's dispersion, relaxed 32 placings, and has a work of separation of 1.93 J/m² for this one", "LuNiSb ends, before relaxing and in one cell of its face, in LuNiSb, LuNiSb at 2.2 Å", "Ti₂AlN ends, before relaxing and in one cell of its face, in Al, Ti₂ at 0.9 Å, N₂ at 1.7 Å, Ti₂Al at 2.6 Å"], "other_endings": [], "bonding": "shortest distance across 2.51 Å (Ti–Ni, the film's atom first); contacts within 1.17 times their covalent radii and 0.7 Å of both atoms' shortest: Ti–Ni 4.9 per nm² at 2.51–2.71 Å, Al–Sb 1.2 per nm² at 2.74 Å, N–Lu 2.5 per nm² at 2.84–2.85 Å, Al–Lu 2.5 per nm² at 2.85–3.03 Å, Ti–Sb 4.9 per nm² at 2.90–3.23 Å, Ti–Lu 2.5 per nm² at 3.06 Å", "structure": {"cell_A": [[0.0, 6.199, 0.0], [-13.149, 0.0, 0.0], [0.0, 0.0, 50.4]], "symbols": "Lu Ni Sb Lu Ni Sb Lu Ni Sb Lu Ni Sb Lu Ni Sb Lu Ni Sb Lu Ni Sb Lu Ni Sb Lu Ni Sb Lu Ni Sb Lu Ni Sb Lu Ni Sb Lu Ni Sb Lu Ni Sb Lu Ni Sb Lu Ni Sb Lu Ni Sb Lu Ni Sb Lu Ni Sb Lu Ni Sb Lu Ni Sb Lu Ni Sb Lu Ni Sb Lu Ni Sb Lu Ni Sb Lu Ni Sb Lu Ni Sb Lu Ni Sb Lu Ni Sb Lu Ni Sb Lu Ni Sb Lu Ni Sb Lu Ni Sb Al Ti Ti N N Ti Ti Al Ti Ti Al N N Ti Ti Al Ti Ti Al N N Ti Ti Al Ti Ti Al N N Ti Ti Al Ti Ti Al N N Ti Ti Al Al Ti Ti N N Ti Ti Al Ti Ti Al N N Ti Ti Al Ti Ti Al N N Ti Ti Al Ti Ti Al N N Ti Ti Al Ti Ti Al N N Ti Ti Al", "substrate_atoms": 99, "positions_from_the_learned_potential_A": [[-8.77, 0.01, 7.0], [-6.57, 4.6, 7.15], [-8.77, 3.12, 6.91], [-6.57, 3.09, 9.18], [-8.77, 1.53, 9.2], [-6.57, 0.01, 9.19], [-8.77, 6.19, 11.39], [-6.57, 4.65, 11.38], [-8.77, 3.09, 11.39], [-6.57, 3.1, 13.57], [-8.77, 1.55, 13.57], [-6.57, 0.0, 13.57], [-8.77, 6.2, 15.76], [-6.57, 4.65, 15.76], [-8.77, 3.1, 15.76], [-6.57, 3.1, 17.95], [-8.77, 1.55, 17.95], [-6.57, 0.0, 17.95], [-8.77, 0.0, 20.15], [-6.57, 4.65, 20.15], [-8.77, 3.1, 20.15], [-6.57, 3.1, 22.34], [-8.77, 1.55, 22.34], [-6.57, 0.0, 22.34], [-8.79, 0.01, 24.55], [-6.6, 4.65, 24.51], [-8.79, 3.1, 24.52], [-6.61, 3.07, 26.67], [-8.79, 1.56, 26.75], [-6.63, 6.19, 26.71], [-8.77, 0.27, 29.18], [-6.56, 4.67, 28.88], [-8.81, 3.28, 28.89], [-4.38, 0.01, 7.0], [-2.19, 4.6, 7.15], [-4.38, 3.12, 6.91], [-2.19, 3.09, 9.18], [-4.38, 1.53, 9.2], [-2.19, 0.01, 9.19], [-4.38, 6.19, 11.39], [-2.19, 4.65, 11.38], [-4.38, 3.09, 11.39], [-2.19, 3.1, 13.57], [-4.38, 1.55, 13.57], [-2.19, 0.0, 13.57], [-4.38, 6.2, 15.76], [-2.19, 4.65, 15.76], [-4.38, 3.1, 15.76], [-2.19, 3.1, 17.95], [-4.38, 1.55, 17.95], [-2.19, 0.0, 17.95], [-4.38, 0.0, 20.15], [-2.19, 4.65, 20.15], [-4.38, 3.1, 20.15], [-2.19, 3.1, 22.34], [-4.38, 1.55, 22.34], [-2.19, 0.0, 22.34], [-4.38, 6.17, 24.5], [-2.17, 4.65, 24.51], [-4.38, 3.09, 24.5], [-2.16, 3.07, 26.67], [-4.38, 1.5, 26.59], [-2.13, 6.18, 26.71], [-4.38, 6.16, 28.77], [-2.21, 4.66, 28.88], [-4.38, 3.03, 28.69], [-13.15, 0.01, 7.0], [-10.96, 4.6, 7.15], [-0.0, 3.12, 6.91], [-10.96, 3.09, 9.18], [-0.0, 1.53, 9.2], [-10.96, 0.01, 9.19], [-0.0, 6.19, 11.39], [-10.96, 4.65, 11.38], [-0.0, 3.09, 11.39], [-10.96, 3.1, 13.57], [0.0, 1.55, 13.57], [-10.96, 0.0, 13.57], [0.0, 6.2, 15.76], [-10.96, 4.65, 15.76], [0.0, 3.1, 15.76], [-10.96, 3.1, 17.95], [0.0, 1.55, 17.95], [-10.96, 0.0, 17.95], [0.0, 0.0, 20.15], [-10.96, 4.65, 20.15], [0.0, 3.1, 20.15], [-10.96, 3.1, 22.34], [0.0, 1.55, 22.34], [-10.96, 0.0, 22.34], [-13.12, 0.01, 24.55], [-10.96, 4.66, 24.55], [-13.13, 3.1, 24.52], [-10.96, 3.17, 26.77], [-13.12, 1.56, 26.75], [-10.96, 0.07, 26.83], [-13.14, 0.26, 29.18], [-10.96, 4.79, 28.95], [-13.1, 3.28, 28.89], [-10.97, 1.05, 43.49], [-0.05, 5.7, 42.79], [-8.74, 5.7, 42.78], [-7.59, 1.06, 42.16], [-1.19, 1.06, 42.16], [-2.25, 5.71, 41.23], [-6.53, 5.7, 41.23], [-10.96, 5.7, 41.14], [-0.0, 4.16, 40.37], [-8.78, 4.15, 40.37], [-4.39, 4.16, 40.33], [-7.65, 5.7, 39.51], [-1.13, 5.71, 39.51], [-2.23, 1.05, 38.64], [-6.56, 1.06, 38.64], [-10.97, 1.05, 38.64], [-13.13, 5.72, 37.79], [-8.8, 5.69, 37.79], [-4.39, 5.71, 37.81], [-7.68, 1.06, 36.93], [-1.1, 1.05, 36.93], [-2.2, 5.71, 36.04], [-6.58, 5.71, 36.04], [-10.97, 5.71, 36.05], [-13.12, 4.15, 35.22], [-8.81, 4.15, 35.22], [-4.39, 4.23, 35.52], [-7.74, 5.71, 34.32], [-1.04, 5.71, 34.32], [-2.17, 1.07, 33.43], [-6.61, 1.07, 33.43], [-10.96, 1.07, 33.52], [-13.07, 5.69, 32.6], [-8.86, 5.68, 32.6], [-4.39, 5.73, 33.27], [-7.74, 4.17, 31.8], [-1.04, 4.17, 31.8], [-2.25, 5.71, 31.14], [-6.53, 5.71, 31.14], [-4.39, 4.1, 31.26], [-10.97, 4.15, 43.49], [-0.05, 2.6, 42.79], [-8.74, 2.6, 42.78], [-7.59, 4.16, 42.16], [-1.19, 4.16, 42.16], [-2.25, 2.61, 41.23], [-6.53, 2.61, 41.23], [-10.96, 2.6, 41.14], [-0.0, 1.06, 40.37], [-8.78, 1.05, 40.37], [-4.39, 1.06, 40.33], [-7.65, 2.6, 39.51], [-1.13, 2.61, 39.51], [-2.23, 4.15, 38.64], [-6.56, 4.16, 38.64], [-10.97, 4.15, 38.64], [-13.13, 2.62, 37.79], [-8.8, 2.59, 37.79], [-4.39, 2.61, 37.81], [-7.68, 4.16, 36.93], [-1.1, 4.15, 36.93], [-2.24, 2.6, 36.02], [-6.55, 2.61, 36.02], [-10.97, 2.61, 36.05], [-13.13, 1.06, 35.21], [-8.81, 1.06, 35.21], [-4.39, 1.0, 35.52], [-7.76, 2.6, 34.3], [-1.03, 2.6, 34.31], [-2.19, 4.15, 33.5], [-6.59, 4.15, 33.5], [-10.96, 4.12, 33.51], [-13.1, 2.6, 32.54], [-8.83, 2.6, 32.53], [-4.39, 2.63, 33.51], [-7.84, 1.02, 31.57], [-0.95, 1.02, 31.58], [-2.03, 2.69, 30.77], [-6.75, 2.69, 30.78], [-4.39, 1.27, 31.31]], "relaxed_positions_A": [[-8.77, 0.01, 7.0], [-6.57, 4.6, 7.15], [-8.77, 3.12, 6.91], [-6.57, 3.09, 9.18], [-8.77, 1.53, 9.2], [-6.57, 0.01, 9.19], [-8.77, 6.19, 11.39], [-6.57, 4.65, 11.38], [-8.77, 3.09, 11.39], [-6.57, 3.1, 13.57], [-8.77, 1.55, 13.57], [-6.57, 0.0, 13.57], [-8.77, 6.2, 15.76], [-6.57, 4.65, 15.76], [-8.77, 3.1, 15.76], [-6.57, 3.1, 17.95], [-8.77, 1.55, 17.95], [-6.57, 0.0, 17.95], [-8.77, 0.0, 20.15], [-6.57, 4.65, 20.15], [-8.77, 3.1, 20.15], [-6.57, 3.1, 22.34], [-8.77, 1.55, 22.34], [-6.57, 0.0, 22.34], [-8.79, -0.01, 24.54], [-6.6, 4.63, 24.51], [-8.79, 3.08, 24.52], [-6.62, 3.05, 26.66], [-8.79, 1.52, 26.75], [-6.62, 6.15, 26.69], [-8.73, 0.19, 29.1], [-6.52, 4.61, 28.93], [-8.78, 3.22, 28.89], [-4.38, 0.01, 7.0], [-2.19, 4.6, 7.15], [-4.38, 3.12, 6.91], [-2.19, 3.09, 9.18], [-4.38, 1.53, 9.2], [-2.19, 0.01, 9.19], [-4.38, 6.19, 11.39], [-2.19, 4.65, 11.38], [-4.38, 3.09, 11.39], [-2.19, 3.1, 13.57], [-4.38, 1.55, 13.57], [-2.19, 0.0, 13.57], [-4.38, 6.2, 15.76], [-2.19, 4.65, 15.76], [-4.38, 3.1, 15.76], [-2.19, 3.1, 17.95], [-4.38, 1.55, 17.95], [-2.19, 0.0, 17.95], [-4.38, 0.0, 20.15], [-2.19, 4.65, 20.15], [-4.38, 3.1, 20.15], [-2.19, 3.1, 22.34], [-4.38, 1.55, 22.34], [-2.19, 0.0, 22.34], [-4.38, 6.15, 24.49], [-2.17, 4.63, 24.51], [-4.38, 3.08, 24.5], [-2.15, 3.05, 26.66], [-4.38, 1.49, 26.58], [-2.15, 6.15, 26.69], [-4.39, 6.11, 28.73], [-2.25, 4.61, 28.93], [-4.38, 2.96, 28.67], [-13.15, 0.01, 7.0], [-10.96, 4.6, 7.15], [-0.0, 3.12, 6.91], [-10.96, 3.09, 9.18], [-0.0, 1.53, 9.2], [-10.96, 0.01, 9.19], [-0.0, 6.19, 11.39], [-10.96, 4.65, 11.38], [-0.0, 3.09, 11.39], [-10.96, 3.1, 13.57], [0.0, 1.55, 13.57], [-10.96, 0.0, 13.57], [0.0, 6.2, 15.76], [-10.96, 4.65, 15.76], [0.0, 3.1, 15.76], [-10.96, 3.1, 17.95], [0.0, 1.55, 17.95], [-10.96, 0.0, 17.95], [0.0, 0.0, 20.15], [-10.96, 4.65, 20.15], [0.0, 3.1, 20.15], [-10.96, 3.1, 22.34], [0.0, 1.55, 22.34], [-10.96, 0.0, 22.34], [-13.12, -0.01, 24.54], [-10.96, 4.64, 24.54], [-13.13, 3.08, 24.52], [-10.96, 3.13, 26.76], [-13.13, 1.52, 26.75], [-10.96, 0.03, 26.81], [-13.19, 0.19, 29.1], [-10.96, 4.71, 28.89], [-13.14, 3.22, 28.89], [-10.97, 1.12, 43.52], [-0.04, 5.77, 42.82], [-8.74, 5.77, 42.81], [-7.59, 1.12, 42.19], [-1.19, 1.12, 42.19], [-2.25, 5.77, 41.26], [-6.52, 5.77, 41.26], [-10.96, 5.77, 41.17], [0.0, 4.22, 40.4], [-8.78, 4.22, 40.4], [-4.39, 4.23, 40.36], [-7.65, 5.77, 39.54], [-1.13, 5.77, 39.54], [-2.22, 1.12, 38.67], [-6.55, 1.12, 38.67], [-10.96, 1.12, 38.67], [-13.13, 5.78, 37.82], [-8.8, 5.75, 37.82], [-4.39, 5.78, 37.84], [-7.68, 1.13, 36.96], [-1.1, 1.12, 36.96], [-2.22, 5.77, 36.08], [-6.56, 5.78, 36.08], [-10.96, 5.77, 36.08], [-13.1, 4.21, 35.26], [-8.82, 4.21, 35.26], [-4.39, 4.25, 35.49], [-7.73, 5.78, 34.37], [-1.05, 5.78, 34.37], [-2.2, 1.14, 33.49], [-6.57, 1.14, 33.49], [-10.96, 1.15, 33.56], [-13.08, 5.76, 32.67], [-8.85, 5.76, 32.67], [-4.39, 5.75, 33.23], [-7.76, 4.25, 31.85], [-1.01, 4.25, 31.85], [-2.21, 5.76, 31.16], [-6.57, 5.76, 31.16], [-4.39, 4.23, 31.1], [-10.97, 4.22, 43.52], [-0.04, 2.67, 42.82], [-8.74, 2.67, 42.81], [-7.59, 4.22, 42.19], [-1.19, 4.22, 42.19], [-2.25, 2.67, 41.26], [-6.52, 2.67, 41.26], [-10.96, 2.67, 41.17], [0.0, 1.12, 40.4], [-8.78, 1.12, 40.4], [-4.39, 1.13, 40.36], [-7.65, 2.67, 39.54], [-1.13, 2.67, 39.54], [-2.22, 4.22, 38.67], [-6.55, 4.22, 38.67], [-10.96, 4.22, 38.67], [-13.13, 2.68, 37.82], [-8.8, 2.65, 37.82], [-4.39, 2.68, 37.84], [-7.68, 4.22, 36.96], [-1.1, 4.22, 36.96], [-2.23, 2.67, 36.07], [-6.55, 2.67, 36.07], [-10.96, 2.66, 36.1], [-13.12, 1.13, 35.25], [-8.81, 1.13, 35.25], [-4.39, 1.11, 35.46], [-7.74, 2.67, 34.36], [-1.03, 2.67, 34.36], [-2.2, 4.21, 33.56], [-6.58, 4.22, 33.56], [-10.96, 4.19, 33.54], [-13.11, 2.66, 32.6], [-8.81, 2.67, 32.6], [-4.39, 2.73, 33.33], [-7.84, 1.08, 31.65], [-0.93, 1.07, 31.65], [-2.05, 2.74, 30.88], [-6.73, 2.74, 30.88], [-4.39, 1.28, 31.23]], "largest_force_eV_per_A": 0.029}, "notes_on_the_results": {"warnings": ["The Fermi level has reached r²SCAN's own valence band, whose carriers hold it back, so the barriers are less sure. The edges are read just behind the relaxed atoms."]}, "run_times": ["structure search with the learned potential PET-MAD and D3 (179 atoms): 180 s on 16 vCPUs (AMD EPYC).", "r²SCAN+rVV10 potentials and edges of a bulk crystal in our DFT code (3 atoms): 5 s on 16 vCPUs (AMD EPYC).", "HSE06 band edges of a bulk crystal in our DFT code (3 atoms): 75 s on 16 vCPUs (AMD EPYC).", "r²SCAN+rVV10 relaxation of a slab in our DFT code, 2 runs (99 to 179 atoms): 2,260 to 11,702 s each on 16 vCPUs (Intel Xeon).", "r²SCAN+rVV10 single point of a slab in our DFT code (179 atoms): 3,024 s on 60 vCPUs (Intel Xeon).", "r²SCAN+rVV10 single point of a slab in our DFT code (99 atoms): 5,286 s on 16 vCPUs (Intel Xeon).", "r²SCAN+rVV10 relaxation of a slab in our DFT code (80 atoms): 138 s on 16 vCPUs (Intel Xeon).", "r²SCAN+rVV10 single point of a slab in our DFT code (80 atoms): 101 s on 16 vCPUs (Intel Xeon)."]}